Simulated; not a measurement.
{"formula": "La5Ge3P", "space_group": "P6_3/mcm", "property": "orbital make-up of the electronic states", "method": {"name": "r²SCAN, with Löwdin's projections of the states", "program": "our DFT code", "known_error": "In our tests on 61 crystals, our DFT code and VASP agreed within 0.05 eV on a centre and 1 point on a share nine times in ten, but another choice of orbitals often changes a share by 10 to 60% of itself, and typically moves a centre by 0.1 eV, or by 0.3 for an early metal's d and 0.7 for a metal's p."}, "notes": ["Our DFT code projects the states on free atoms' orbitals, made orthogonal by Löwdin's method, and our own script averages over energy, so counts and shares are approximate.", "A shell's centre is the mean energy of the middle 80% of its filled states, over all its element's atoms, and its marks are the means around their 10% and 90% points. Its count includes its share of the bonds, so a formally empty shell has one too.", "Energies are from the Fermi level, and states are counted down to −12 eV, or −17 for La 5d, Ge 4s, Ge 4p and P 3p. A shell may have gaps between its marks, so its centre is a mean and needn't be a level. Weight in a distant band can pull a mark far out, and the centre too.", "Densities of states are of both spins, and are converged to about 5%, except beside narrow peaks and in dips. Those at the Fermi level are averaged over about 0.1 eV, so beside a steep edge they take in its tail.", "The rest of the states lies in shells that aren't named, such as most elements' outer s, or in no orbital, as between the atoms. Most metals' empty p shells aren't projected on, so their neighbours' counts and shares take in part of that weight.", "The d shell of La is wide enough to take in part of the neighbours' states, so its weight in the filled states and at the Fermi level can be too high.", "The f shell of La is empty in the free atom, so its count is mixed in from other states, and its weight in the filled states and at the Fermi level depends much on the projection."], "caution": "The crystal's structure or ground state is in some doubt; see the notes after the results.", "structure": {"cell": {"a": 9.125, "c": 7.308}, "sites": [["La", "4d", "1/3", "2/3", 0], ["La", "6g", 0.2453, 0, 0.25], ["Ge", "6g", 0.5967, 0, 0.25], ["P", "2b", 0, 0, 0]], "relaxed_in": "r²SCAN", "starting_structure": "a guess, made by putting other elements into another crystal's structure, and relaxing or resizing it with learned potentials"}, "values": {"filled_shells": {"La 5d": {"electrons_per_atom": 1.9, "centre_eV": null, "lower_mark_eV": null, "upper_mark_eV": -0.6}, "La 4f": {"electrons_per_atom": 0.2, "centre_eV": -1.27, "lower_mark_eV": -4.0, "upper_mark_eV": -0.5}, "Ge 4s": {"electrons_per_atom": 1.4, "centre_eV": -7.59, "lower_mark_eV": -7.9, "upper_mark_eV": -6.9}, "Ge 4p": {"electrons_per_atom": 3.1, "centre_eV": -1.35, "lower_mark_eV": -2.5, "upper_mark_eV": -0.5}, "P 3p": {"electrons_per_atom": 3.6, "centre_eV": -2.43, "lower_mark_eV": -3.2, "upper_mark_eV": -1.0}}, "states_at_the_fermi_level_per_eV_per_atom": 0.055, "mean_states_per_eV_per_atom_in_ranges_from_the_fermi_level": {"−1.5 to 0 eV": 0.82, "−0.3 to 0 eV": 0.079, "0 to 0.3 eV": 0.44, "0 to 1.5 eV": 0.78}, "shares_at_the_fermi_level_percent": {"La 5d": 76, "Ge 4p": 12, "La 4f": 6, "P 3p": 1, "Ge 4s": 1, "the rest": 4}, "states_at_the_fermi_level_per_eV_per_atom_of_its_element": {"La 5d": 0.075, "La 4f": 0.006, "Ge 4s": 0.002, "Ge 4p": 0.019, "P 3p": 0.007}}, "ground_state": {"method": "r²SCAN", "program": "our DFT code", "energy_above_hull_meV_per_atom": 91, "magnetic_order": "none"}, "notes_on_the_results": {"notes": ["Part of La 5d lies far down, among the s bands, which pull its lower mark down to −6.8 eV, and can pull its centre too, which comes out at −2.07 eV, so neither is given as a value.", "Within 1.5 eV of the Fermi level the density of states, per eV and atom and averaged over about 0.1 eV, is highest (1.34) at −0.55 eV. It stays above half of that from −2.23 to −0.38 eV, which reaches beyond those 1.5 eV. Within 1.5 eV of the Fermi level it is lowest (0.041) at −0.05 eV.", "The remaining notes are on the crystal's structure and ground state.", "The ground state's bands, in r²SCAN, touch or overlap only slightly, and that functional can close a real gap."]}, "run_times": {"this_property": ["Our DFT code, r²SCAN single point with density of states (18 atoms, 5×5×5 k-mesh, 9×9×9 k-mesh for the density of states): 84 s on 16 vCPUs (Intel Xeon)."]}}